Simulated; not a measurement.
{"film": "amorphous In–Ga–Zn oxide (In:Ga:Zn = 2:2:1)", "defect": "an added N₂ molecule", "series": "N₂ molecules in amorphous In–Ga–Zn oxide (In:Ga:Zn = 2:2:1), from site to site", "method": "Plane-wave PAW DFT in our DFT code, at the one k-point (¼, ¼, ¼) and at the film's own fixed lattice. r²SCAN found the structures, with the middle of a smooth cutoff at 330 eV in the searches and then at 540 eV. HSE06, DD-PBE0 and HISS are single points at those structures, at 510 eV. DD-PBE0 has 1/ε∞ = 0.278 of exact exchange, by the film's calculated ε∞, and HISS is a double range-separated hybrid. An even number of electrons was relaxed without spin, and then tested for a lower magnetic state in r²SCAN, but not in the hybrids. \"HSE06, relaxed\" is no single point, but has each structure converged again in HSE06. At each charge DFT relaxed starting structures about the site. Where a first round of those gave a form of the wanted sort, with an even number of electrons, a learned potential proposed more. The lowest form of that sort was taken, which needn't be the lowest in the cell. Where hops were searched, it then settled, step by step, into any lower minimum that it reaches with its charge kept, either over less than 0.2 eV or, if that minimum is no hop away, by a way no higher than its lowest hop. The film wasn't annealed about it. Only whole, neutral N₂ was searched. The first starts lay within about 3.5 Å of the chosen O, and were followed wherever they relaxed to. No dispersion correction was added, which would lower a molecule's energy in the film. Its turning and rattling are treated as harmonic vibrations, which is crude in a wide void. A hop moves the defect by over 1.5 Å, or changes which anions are bonded to each other. It keeps its charge all the way, and in r²SCAN has a barrier back of at least 0.15 eV. Ways on which the charge leaves for a band weren't aimed at, and don't count. A hop may only cross the void that it's in, and leaving that can take several times as much, so the lowest doesn't show how mobile it is. It starts beside its cell's widest void, so the barriers to leaving that are probably higher than those between narrower places. A hop's barrier is r²SCAN's highest saddle over the start, with no zero-point energy or correction for images. Where it has several, those within 0.1 eV of that one were tested too, and some lower ones, as where its prefactor is large. Its rate adds the waiting time over any of them that lengthens the wait by a quarter or more in some method. An untested one may still be the slowest. A rate is along that one way, and counts no time in any minimum but the start. A hop's end may fall further. A single hop may be undone, so these aren't the activation energies of diffusion. Climbing-image nudged elastic bands (NEBs) ran towards the likeliest neighbouring minima. A saddle was sought at each hump, and any that converged was relaxed down both sides, until saddles, or NEBs with no hump, joined the two ends, or a few rounds had run. The lowest hops found are given, with each sort of end in turn. Rates are from harmonic transition-state theory with quantum modes and no thermal expansion, times Skodje and Truhlar's tunnelling factor for a parabolic barrier. A prefactor is one saddle's rate divided by exp(−barrier/kT), so it includes the zero-point energy, which the barrier leaves out. Every method's rate has r²SCAN's prefactor, in which any other mode within 15 cm⁻¹ of zero counts as 15. The modes are the whole cell's, at the lower cutoff. Structures and charges are r²SCAN's. A way that was still unjoined after a few rounds of NEBs was dropped, unless those put it under every joined hop, in which case more were run. In, Ga and Zn count as bonded to O, F or N within 2.65, 2.35 and 2.5 Å, and to Cl within 0.35 more. Two anions are bonded within 2.1 Å, or 2.3 with Cl. A metal's count of O leaves out an added O₂. Its bond to O is broken or made if it passes that length by 0.15 Å on both sides.", "film's_making": "The film is modelled by 8 cubic, periodic and stoichiometric cells of 168 atoms, with no surface and no hydrogen of their own. A learned potential cooled each from a melt, at 10 K/ps from 1,900 to 700 K, at no pressure. r²SCAN relaxed the cells to zero pressure, though a cube keeps a shear stress of about 1 GPa, and aged them: it put a vacancy (neutral, and +2) or a proton at each O, or a hydride beside each metal atom, relaxed, undid that and relaxed again, and kept any form that was over 0.04 eV lower with no O–O or metal–metal bond. A wider search can still find lower ones. A sputtered or ALD film isn't made so, and its structure may differ.", "known_errors": "At 14 sites of seven such defects in two compositions, r²SCAN's search was repeated with about twice the starts and paths. Two, of F and Cl in an O's place, found lower starts and hadn't ended. Of the others' 14 lowest barriers, eight stayed within 0.05 eV, and six fell, by 3 to 23%, so a lower hop is often missed. Converged again in cells four times as large, in r²SCAN at the lower cutoff, 13 barriers moved by 0.06 eV (root mean square; 4% of their mean), and one of them by about 20%. Another, which moves 26 atoms, didn't converge there. At the same structures, 94 r²SCAN barriers, none of them O₂'s, differed in VASP by 0.05 eV (root mean square; 4% of their mean), and the oxide ion's by 9%. Against the RPA at the same structures, 131 barriers of F, Cl, N₂ and the oxide ion differed by 8% in r²SCAN, 4% in HSE06, 5% in DD-PBE0 and 14% in HISS (root mean squares, over their mean of 1.3 eV). These defects' prefactors weren't tested, and nor was the harmonic approximation.", "lab_check": "We know of no measured barrier or rate that is surely this defect's, so these values are unchecked.", "cell": {"atoms": "In28 Ga28 Zn14 O98", "side_Å": 12.9, "film's_density_g/cm³": 5.88}, "site": "cell 2, site 97, an O that was chosen beside its cell's widest void", "charges": [{"charge": "0", "start": {"it_is": "an N₂ molecule", "bonds": ["N–N at 1.096 Å"], "its_anions": [{"atom": "N", "its_metals_(and_how_many_O_each_has)": "none", "Bader_charge_e": -0.08}, {"atom": "N", "its_metals_(and_how_many_O_each_has)": "none", "Bader_charge_e": -0.02}]}, "search": "12 relaxations at neighbouring places, 10 NEBs and 8 saddles, some of which may be the same", "hops": [{"hop": "N₂ moves to another place", "its_move_Å": 4.13, "saddles_on_the_way": 1, "film's_change": {"furthest_move": "N by 4.63 Å", "move_over_0.5_Å": "2 N, 1 O, 1 Zn and 1 In", "bonds_broken": "1 In–O and 1 Zn–O", "bonds_made": "1 Zn–O"}, "saddle": {"its_unstable_mode_moves_most": "N", "bonds": ["N–N at 1.099 Å"], "its_anions": [{"atom": "N", "its_metals_(and_how_many_O_each_has)": "In at 2.62 Å (5 O), In at 2.65 Å (5 O)", "Bader_charge_e": -0.06}, {"atom": "N", "its_metals_(and_how_many_O_each_has)": "In at 2.55 Å (5 O)", "Bader_charge_e": -0.06}], "atoms_within_3.5_Å_of_the_moving_N_xyz": "N 0.00 0.00 0.00; N 0.20 -0.36 -1.02; Ga -0.54 -1.50 1.85; In -1.14 1.91 -1.25; O -1.50 -2.05 0.38; O 1.23 -1.98 1.48; O -0.51 0.13 2.79; O 2.66 -0.76 -0.65; O -0.99 2.67 0.67; Ga 1.80 -2.34 -0.22; O 0.65 1.77 -2.29; O -2.80 0.68 -0.84; In -2.88 -1.39 -1.00; O 0.60 -3.02 -1.35; In 2.24 0.41 -2.48", "imaginary_wavenumber_cm⁻¹": 78}, "end": {"it_is": "an N₂ molecule", "bonds": ["N–N at 1.099 Å"], "its_anions": [{"atom": "N", "its_metals_(and_how_many_O_each_has)": "In at 2.45 Å (5 O)", "Bader_charge_e": -0.07}, {"atom": "N", "its_metals_(and_how_many_O_each_has)": "In at 2.31 Å (4 O), In at 2.62 Å (6 O)", "Bader_charge_e": -0.12}]}, "end_over_the_start_eV": {"r²SCAN": 1.8, "HSE06": 1.88, "DD-PBE0": 1.9, "HISS": 1.98, "HSE06, relaxed": 1.88}, "barrier_eV": {"r²SCAN": 2.03, "HSE06": 1.98, "DD-PBE0": 1.97, "HISS": 1.92}, "barrier's_range_across_methods": {"eV": 0.1, "percent_of_their_mean": 5}, "zero-point_change_eV": 0.03, "rates": {"100 °C": {"prefactor_THz": 7.1, "log10_of_the_rate_per_second": {"r²SCAN": -14.6, "HSE06": -13.9, "DD-PBE0": -13.7, "HISS": -13.1}, "range_in_decades": 1.4}, "250 °C": {"prefactor_THz": 8.6, "log10_of_the_rate_per_second": {"r²SCAN": -6.6, "HSE06": -6.2, "DD-PBE0": -6.0, "HISS": -5.6}, "range_in_decades": 1.0}, "400 °C": {"prefactor_THz": 9.3, "log10_of_the_rate_per_second": {"r²SCAN": -2.2, "HSE06": -1.9, "DD-PBE0": -1.8, "HISS": -1.4}, "range_in_decades": 0.8}}, "notes": ["At the saddle, a run in relaxed HSE06 failed.", "In HISS there is little or no barrier back, so the end wouldn't last."]}], "barriers_of_the_other_hops_that_were_found,_in_r²SCAN_at_the_lower_cutoff_eV": [3.6]}], "note_on_the_runs": "A run of rough relaxations has up to four, with the time of all and the steps of the longest.", "run_times": ["rough r²SCAN relaxations of a search, in our DFT code, 3 runs (170 atoms): 804 to 1,367 s each on 4 vCPUs (AMD EPYC, Intel Xeon).", "rough r²SCAN bands, with their saddles and descents, in our DFT code, 10 runs (170 atoms): 384 to 7,613 s each on 4 vCPUs (AMD EPYC, AMD EPYC 9755, Intel Xeon).", "r²SCAN saddle search and single point, in our DFT code (170 atoms): 326 s on 8 vCPUs (AMD EPYC 9755).", "single points in HSE06, DD-PBE0, HISS, with the search for lower states, in our DFT code, 2 runs (170 atoms): 39 to 62 s each on one H100.", "r²SCAN relaxation and single point, in our DFT code (170 atoms): 292 s on 8 vCPUs (AMD EPYC 9755).", "HSE06 relaxation and single point, in our DFT code (170 atoms): 32 s on one H100.", "the whole cell's rough r²SCAN force constants, by finite differences, in our DFT code, 2 runs (170 atoms): 202 to 207 s each on one H100."]}